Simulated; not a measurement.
{"material": "F-43m GaAs(110) on I4₁/amd HfSiO₄(101)", "family": "junctions of semiconductors and insulators", "design": {"substrate": "HfSiO4", "film": "GaAs", "fit": 1}, "method": "One abrupt interface between two stoichiometric slabs in vacuum, at 0 K, with the film strained to the substrate. Indices are on the axes of each space group's standard setting. Each crystal was relaxed beforehand in r²SCAN+rVV10 in VASP. The learned potential PET-MAD ranked its faces and endings, and with D3 chose the arrangement, and but for magnetic metals and some other magnets set the film's thinning and inner displacements and each slab's far face, which DFT holds as they are. r²SCAN+rVV10 in our DFT code (PAW, 480 eV, dipole correction) relaxed up to 6 Å on each side of the interface, and the same atoms of each slab alone, for up to three pairs of endings. The values are those of the pair with the highest work of separation less the cost of its two cuts, which is the potential's less what the bare slabs gain in DFT. Band edges are those of the unstrained bulk crystals in HSE06, plus any spin–orbit shift from r²SCAN in VASP, lined up by the atoms' potentials in each slab's middle, and followed to the interface along any field there.", "check_against_measurements": {"summary": "The valence offsets were compared with published measurements on 103 pairs, whatever face was measured, and the conduction offsets on 40, many of them derived from measured gaps. They were 0.91 and 0.93 eV off (root mean square). Half of the valence offsets were within 0.38 eV, but 19 missed by over 1 eV, and the worst by 3.9 eV. Sorted afterwards, those with a face that is said to be made neutral by a partly filled plane, or with a warning of a field, did no better than predicting no change, and those with a gap of over 6 eV were about 1.2 eV off. The work and the dipole are unchecked. About a fifth of the library was added after this comparison: most of its magnets, ordered alloys and semimetals, every crystal of over 24 atoms, and those with Pr, Nd or a noble gas.", "properties": {"valence offset": {"bar": "missed, with a mean error in a change of 0.92 eV, against a bar of 0.35 and 1.76 for predicting no change", "least_change_taken_as_resolved": "0.95 eV"}, "conduction offset": {"bar": "missed, with a mean error in a change of 0.70 eV, against a bar of 0.35 and 1.42 for predicting no change", "least_change_taken_as_resolved": "0.95 eV"}}}, "known_limit": "Our DFT code often warns that a k-mesh, which is shifted off Γ, lacks the crystal's symmetry. For 107 bulk crystals with that warning, the HSE06 gaps were within 0.1 eV of VASP's. Its effect on the slabs is untested.", "warnings": ["Nothing tests how far the two crystals would react in time, or whether this interface could be grown. Other faces, endings or oxygen contents can give very different values."], "substrate": {"formula": "HfSiO4", "space_group": "I4_1/amd", "lattice_lengths_A": [6.557, 6.557, 5.963], "face": "(101)", "cells_in_the_ending": 1, "outer_planes_before_relaxing": "Hf, O₃ at 0.4 Å, SiO at 1.1 Å, SiO at 2.2 Å", "on_the_relaxed_bare_face": "each element's outermost atom lies at a depth of 0.0 Å for O, 0.2 Å for Hf and 0.8 Å for Si", "hse06_gap_eV": 7.29, "r2scan_rvv10_gap_without_spin_orbit_coupling_eV": 6.06, "spin_orbit_coupling_included": true, "bare_ionisation_energy_eV": 7.26, "bare_electron_affinity_eV": -0.03}, "film": {"formula": "GaAs", "space_group": "F-43m", "lattice_lengths_A": [5.65, 5.65, 5.65], "face": "(110)", "cells_in_the_ending": 1, "outer_planes_before_relaxing": "GaAs, GaAs at 2.0 Å", "on_the_relaxed_bare_face": "each element's outermost atom lies at a depth of 0.0 Å for As and 0.7 Å for Ga", "note": "The lattice lengths are the unstrained crystal's, and the bare levels the strained film's.", "hse06_gap_eV": 1.31, "r2scan_rvv10_gap_without_spin_orbit_coupling_eV": 1.02, "spin_orbit_coupling_included": true, "bare_ionisation_energy_eV": 5.14, "bare_electron_affinity_eV": 3.83}, "fit": "4 cells of GaAs(110) on 3 of HfSiO₄(101), with [001] along [1-1-1], in 87.2 Å² and 276 atoms; the film is strained by +0.5% and −3.9% in the plane and +1.2% along its normal", "values": {"valence_offset_eV": 2.56, "conduction_offset_eV": -3.42, "work_of_separation_J_per_m2": 0.53, "shortest_distance_across_A": 1.98, "interface_dipole_eV": 0.44, "alignment": "straddling (type I), with the lower conduction edge in GaAs and the higher valence edge in GaAs"}, "standard_errors": {}, "definitions": {"valence_offset_eV": "The film's valence edge less the substrate's.", "conduction_offset_eV": "The film's conduction edge less the substrate's.", "work_of_separation_J_per_m2": "The energy to part the interface into two relaxed slabs, with the film still strained.", "shortest_distance_across_A": "The shortest distance between an atom of the substrate and one of the film.", "interface_dipole_eV": "How far joining raises the film's levels against the substrate's, from where a common vacuum level puts them."}, "search": ["the learned potential PET-MAD, with D3's dispersion, relaxed 32 placings, and has a work of separation of 0.49 J/m² for this one", "HfSiO₄ ends, before relaxing and in one cell of its face, in Hf, O₃ at 0.4 Å, SiO at 1.1 Å, SiO at 2.2 Å", "GaAs ends, before relaxing and in one cell of its face, in GaAs, GaAs at 2.0 Å"], "other_endings": [], "bonding": "shortest distance across 1.98 Å (Ga–O, the film's atom first); contacts within 1.17 times their covalent radii and 0.7 Å of both atoms' shortest: Ga–O 1.1 per nm² at 1.98 Å, As–Hf 3.4 per nm² at 2.71–3.35 Å", "structure": {"cell_A": [[5.512, 0.0, 0.0], [-0.675, 15.814, 0.0], [0.0, 0.0, 60.48]], "symbols": "Hf O O O O Si Si O O O O Hf Hf O O O O Si Si O O O O Hf Hf O O O O Si Si O O O O Hf Hf O O O O Si Si O O O O Hf Hf O O O O Si Si O O O O Hf Hf O O O O Si Si O O O O Hf Hf O O O O Si Si O O O O Hf Hf O O O O Si Si O O O O Hf Hf O O O O Si Si O O O O Hf Hf O O O O Si Si O O O O Hf Hf O O O O Si Si O O O O Hf Hf O O O O Si Si O O O O Hf Hf O O O O Si Si O O O O Hf Hf O O O O Si Si O O O O Hf Hf O O O O Si Si O O O O Hf Ga As Ga As Ga As Ga As Ga As Ga As Ga As Ga As Ga As Ga As Ga As Ga As Ga As Ga As Ga As Ga As Ga As Ga As Ga As Ga As Ga As Ga As Ga As Ga As Ga As Ga As Ga As Ga As Ga As Ga As Ga As Ga As Ga As Ga As Ga As Ga As Ga As Ga As Ga As Ga As Ga As Ga As Ga As Ga As Ga As Ga As Ga As Ga As", "substrate_atoms": 180, "positions_from_the_learned_potential_A": [[4.5, 3.33, 7.56], [3.13, 4.77, 7.39], [-0.03, 1.6, 7.39], [2.88, 2.13, 7.85], [0.55, 4.49, 8.21], [0.28, 0.2, 8.13], [2.95, 2.19, 9.43], [4.29, 3.17, 9.58], [0.4, 0.3, 9.81], [1.69, 2.77, 10.24], [3.14, 0.81, 10.24], [0.31, 4.31, 10.53], [1.39, 1.03, 11.6], [-0.04, 2.54, 11.95], [4.03, 4.49, 11.95], [1.27, 5.02, 12.22], [2.86, 2.11, 12.71], [4.16, 3.08, 12.73], [1.41, 5.12, 13.83], [1.1, 0.81, 13.85], [4.3, 3.18, 14.34], [4.0, 0.39, 14.62], [1.55, 3.71, 14.62], [2.55, 1.89, 14.93], [5.31, 3.93, 16.03], [2.24, 0.15, 16.34], [0.8, 2.1, 16.34], [3.55, 2.63, 16.63], [1.25, 5.0, 17.12], [0.94, 0.69, 17.14], [3.69, 2.73, 18.24], [5.0, 3.7, 18.26], [1.08, 0.8, 18.75], [2.39, 3.28, 19.04], [3.83, 1.33, 19.04], [0.94, 4.77, 19.34], [2.08, 1.54, 20.44], [0.63, 3.03, 20.75], [4.7, 4.99, 20.75], [0.33, 0.24, 21.04], [3.53, 2.61, 21.53], [4.84, 3.58, 21.55], [0.47, 0.35, 22.65], [1.77, 1.31, 22.67], [4.98, 3.68, 23.16], [4.67, 0.89, 23.42], [2.22, 4.21, 23.43], [3.24, 2.39, 23.78], [0.46, 4.4, 24.85], [2.94, 0.67, 25.15], [1.52, 2.63, 25.18], [4.29, 3.14, 25.52], [0.33, 0.24, 25.8], [1.67, 1.22, 25.97], [4.41, 3.23, 27.18], [0.23, 4.23, 27.21], [1.73, 1.23, 27.56], [3.14, 3.92, 27.86], [4.65, 1.82, 27.9], [0.07, 0.06, 27.85], [0.6, 8.6, 7.56], [4.74, 10.04, 7.39], [1.58, 6.87, 7.39], [4.49, 7.4, 7.85], [2.16, 9.76, 8.21], [1.89, 5.48, 8.13], [4.57, 7.46, 9.43], [0.39, 8.45, 9.58], [2.02, 5.57, 9.81], [3.3, 8.04, 10.24], [4.75, 6.08, 10.24], [1.92, 9.58, 10.53], [3.0, 6.3, 11.6], [1.57, 7.81, 11.95], [0.13, 9.76, 11.95], [2.88, 10.29, 12.22], [4.47, 7.39, 12.71], [0.26, 8.35, 12.73], [3.02, 10.39, 13.83], [2.71, 6.08, 13.85], [0.4, 8.45, 14.34], [0.1, 5.66, 14.62], [3.16, 8.98, 14.62], [4.16, 7.16, 14.93], [1.41, 9.2, 16.03], [3.85, 5.42, 16.34], [2.41, 7.37, 16.34], [5.17, 7.9, 16.63], [2.86, 10.27, 17.12], [2.55, 5.96, 17.14], [-0.21, 8.0, 18.24], [1.1, 8.97, 18.26], [2.69, 6.07, 18.75], [4.0, 8.55, 19.04], [-0.07, 6.6, 19.04], [2.55, 10.04, 19.34], [3.69, 6.81, 20.44], [2.24, 8.31, 20.75], [0.8, 10.26, 20.75], [1.94, 5.51, 21.04], [5.15, 7.89, 21.53], [0.94, 8.85, 21.55], [2.08, 5.62, 22.65], [3.38, 6.58, 22.67], [1.05, 8.95, 23.18], [0.78, 6.17, 23.43], [3.82, 9.47, 23.42], [4.84, 7.66, 23.77], [2.04, 9.68, 24.85], [4.55, 5.93, 25.12], [3.06, 7.88, 25.09], [0.24, 8.43, 25.64], [1.94, 5.53, 25.83], [3.26, 6.5, 25.9], [0.47, 8.47, 27.29], [1.8, 9.45, 27.2], [3.39, 6.63, 27.47], [4.81, 9.11, 28.3], [0.74, 7.08, 28.03], [1.81, 5.38, 27.91], [2.21, 13.87, 7.56], [0.84, 15.31, 7.39], [3.19, 12.14, 7.39], [0.59, 12.67, 7.85], [3.77, 15.03, 8.21], [3.5, 10.75, 8.13], [0.67, 12.73, 9.43], [2.0, 13.72, 9.58], [3.63, 10.84, 9.81], [4.91, 13.31, 10.24], [0.85, 11.35, 10.24], [3.53, 14.85, 10.53], [4.61, 11.57, 11.6], [3.19, 13.08, 11.95], [1.74, 15.03, 11.95], [4.49, 15.56, 12.22], [0.57, 12.66, 12.71], [1.87, 13.62, 12.73], [4.63, 15.66, 13.83], [4.32, 11.35, 13.85], [2.01, 13.72, 14.34], [1.71, 10.93, 14.62], [4.77, 14.25, 14.62], [0.26, 12.43, 14.93], [3.02, 14.47, 16.03], [-0.05, 10.69, 16.34], [4.02, 12.64, 16.34], [1.27, 13.17, 16.63], [4.47, 15.54, 17.12], [4.16, 11.24, 17.14], [1.41, 13.27, 18.24], [2.71, 14.24, 18.26], [4.3, 11.34, 18.75], [0.1, 13.82, 19.04], [1.55, 11.87, 19.04], [4.16, 15.31, 19.34], [-0.21, 12.08, 20.44], [3.85, 13.58, 20.75], [2.41, 15.53, 20.75], [3.55, 10.79, 21.04], [1.25, 13.16, 21.53], [2.55, 14.12, 21.55], [3.69, 10.89, 22.65], [5.0, 11.85, 22.67], [2.67, 14.21, 23.16], [2.38, 11.43, 23.44], [-0.09, 14.74, 23.42], [0.94, 12.94, 23.76], [3.65, 14.94, 24.84], [0.66, 11.2, 25.16], [4.68, 13.13, 25.16], [1.89, 13.69, 25.5], [3.58, 10.71, 25.82], [4.87, 11.73, 25.95], [2.01, 13.79, 27.15], [3.36, 14.76, 27.09], [4.95, 11.75, 27.55], [0.74, 14.4, 27.91], [2.3, 12.37, 27.85], [3.26, 10.69, 27.91], [1.89, 2.61, 52.4], [0.79, 0.6, 53.09], [5.16, 0.65, 50.89], [3.67, 2.59, 50.78], [2.29, 2.64, 48.76], [0.97, 0.63, 48.8], [5.15, 0.66, 46.76], [3.67, 2.6, 46.76], [2.31, 2.64, 44.74], [1.0, 0.63, 44.74], [5.15, 0.66, 42.72], [3.67, 2.6, 42.71], [2.31, 2.64, 40.69], [1.0, 0.63, 40.69], [5.15, 0.66, 38.67], [3.67, 2.6, 38.67], [2.31, 2.64, 36.65], [1.0, 0.63, 36.65], [5.14, 0.66, 34.68], [3.68, 2.61, 34.68], [2.33, 2.68, 32.65], [1.07, 0.63, 32.72], [4.77, 0.69, 31.17], [3.4, 2.5, 30.48], [1.72, 6.57, 52.4], [0.62, 4.55, 53.09], [4.99, 4.6, 50.89], [3.5, 6.55, 50.78], [2.12, 6.59, 48.76], [0.8, 4.58, 48.8], [4.98, 4.61, 46.76], [3.5, 6.56, 46.76], [2.14, 6.59, 44.74], [0.83, 4.58, 44.74], [4.98, 4.61, 42.72], [3.5, 6.56, 42.71], [2.14, 6.59, 40.69], [0.83, 4.58, 40.69], [4.98, 4.61, 38.67], [3.5, 6.56, 38.67], [2.14, 6.59, 36.65], [0.83, 4.58, 36.65], [4.95, 4.64, 34.66], [3.46, 6.57, 34.6], [2.14, 6.64, 32.51], [0.83, 4.61, 32.67], [4.55, 4.48, 31.07], [3.26, 6.38, 30.37], [1.55, 10.52, 52.4], [0.45, 8.5, 53.09], [4.83, 8.56, 50.89], [3.33, 10.5, 50.78], [1.95, 10.55, 48.76], [0.63, 8.53, 48.8], [4.81, 8.57, 46.76], [3.33, 10.51, 46.76], [1.97, 10.54, 44.74], [0.66, 8.53, 44.74], [4.81, 8.57, 42.72], [3.33, 10.51, 42.71], [1.97, 10.54, 40.69], [0.66, 8.53, 40.69], [4.81, 8.57, 38.67], [3.33, 10.51, 38.67], [1.97, 10.54, 36.65], [0.66, 8.53, 36.65], [4.84, 8.54, 34.53], [3.32, 10.48, 34.61], [1.89, 10.44, 32.61], [0.54, 8.48, 32.35], [4.55, 8.46, 30.15], [3.23, 10.49, 30.61], [1.39, 14.47, 52.4], [0.28, 12.46, 53.09], [4.66, 12.51, 50.89], [3.16, 14.45, 50.78], [1.78, 14.5, 48.76], [0.46, 12.49, 48.8], [4.64, 12.52, 46.76], [3.16, 14.46, 46.76], [1.8, 14.5, 44.74], [0.49, 12.49, 44.74], [4.64, 12.52, 42.72], [3.16, 14.46, 42.71], [1.8, 14.5, 40.69], [0.49, 12.49, 40.69], [4.64, 12.52, 38.67], [3.16, 14.46, 38.67], [1.8, 14.5, 36.65], [0.49, 12.49, 36.65], [4.64, 12.51, 34.63], [3.17, 14.46, 34.62], [1.89, 14.51, 32.52], [0.57, 12.5, 32.64], [4.38, 12.56, 30.96], [3.1, 14.49, 30.31]], "relaxed_positions_A": [[4.5, 3.33, 7.56], [3.13, 4.77, 7.39], [-0.03, 1.6, 7.39], [2.88, 2.13, 7.85], [0.55, 4.49, 8.21], [0.28, 0.2, 8.13], [2.95, 2.19, 9.43], [4.29, 3.17, 9.58], [0.4, 0.3, 9.81], [1.69, 2.77, 10.24], [3.14, 0.81, 10.24], [0.31, 4.31, 10.53], [1.39, 1.03, 11.6], [-0.04, 2.54, 11.95], [4.03, 4.49, 11.95], [1.27, 5.02, 12.22], [2.86, 2.11, 12.71], [4.16, 3.08, 12.73], [1.41, 5.12, 13.83], [1.1, 0.81, 13.85], [4.3, 3.18, 14.34], [4.0, 0.39, 14.62], [1.55, 3.71, 14.62], [2.55, 1.89, 14.93], [5.31, 3.93, 16.03], [2.24, 0.15, 16.34], [0.8, 2.1, 16.34], [3.55, 2.63, 16.63], [1.25, 5.0, 17.12], [0.94, 0.69, 17.14], [3.69, 2.73, 18.24], [5.0, 3.7, 18.26], [1.08, 0.8, 18.75], [2.39, 3.28, 19.04], [3.83, 1.33, 19.04], [0.94, 4.77, 19.34], [2.08, 1.54, 20.44], [0.63, 3.03, 20.75], [4.7, 4.99, 20.75], [0.33, 0.24, 21.04], [3.53, 2.61, 21.53], [4.84, 3.58, 21.55], [0.47, 0.35, 22.65], [1.77, 1.31, 22.67], [4.98, 3.68, 23.17], [4.67, 0.89, 23.42], [2.22, 4.21, 23.44], [3.24, 2.39, 23.78], [0.46, 4.41, 24.85], [2.94, 0.67, 25.14], [1.52, 2.63, 25.18], [4.29, 3.14, 25.54], [0.33, 0.25, 25.8], [1.67, 1.22, 25.97], [4.42, 3.24, 27.19], [0.23, 4.23, 27.23], [1.73, 1.23, 27.56], [3.15, 3.92, 27.88], [4.66, 1.82, 27.92], [0.07, 0.05, 27.84], [0.6, 8.6, 7.56], [4.74, 10.04, 7.39], [1.58, 6.87, 7.39], [4.49, 7.4, 7.85], [2.16, 9.76, 8.21], [1.89, 5.48, 8.13], [4.57, 7.46, 9.43], [0.39, 8.45, 9.58], [2.02, 5.57, 9.81], [3.3, 8.04, 10.24], [4.75, 6.08, 10.24], [1.92, 9.58, 10.53], [3.0, 6.3, 11.6], [1.57, 7.81, 11.95], [0.13, 9.76, 11.95], [2.88, 10.29, 12.22], [4.47, 7.39, 12.71], [0.26, 8.35, 12.73], [3.02, 10.39, 13.83], [2.71, 6.08, 13.85], [0.4, 8.45, 14.34], [0.1, 5.66, 14.62], [3.16, 8.98, 14.62], [4.16, 7.16, 14.93], [1.41, 9.2, 16.03], [3.85, 5.42, 16.34], [2.41, 7.37, 16.34], [5.17, 7.9, 16.63], [2.86, 10.27, 17.12], [2.55, 5.96, 17.14], [-0.21, 8.0, 18.24], [1.1, 8.97, 18.26], [2.69, 6.07, 18.75], [4.0, 8.55, 19.04], [-0.07, 6.6, 19.04], [2.55, 10.04, 19.34], [3.69, 6.81, 20.44], [2.24, 8.31, 20.75], [0.8, 10.26, 20.75], [1.94, 5.51, 21.04], [5.15, 7.89, 21.53], [0.94, 8.85, 21.55], [2.08, 5.62, 22.65], [3.38, 6.58, 22.67], [1.05, 8.95, 23.18], [0.78, 6.17, 23.43], [3.82, 9.47, 23.42], [4.84, 7.66, 23.77], [2.04, 9.68, 24.85], [4.54, 5.92, 25.12], [3.05, 7.87, 25.09], [0.24, 8.42, 25.64], [1.93, 5.53, 25.84], [3.26, 6.5, 25.9], [0.47, 8.47, 27.29], [1.8, 9.45, 27.19], [3.38, 6.64, 27.48], [4.81, 9.12, 28.3], [0.74, 7.09, 28.05], [1.81, 5.39, 27.92], [2.21, 13.87, 7.56], [0.84, 15.31, 7.39], [3.19, 12.14, 7.39], [0.59, 12.67, 7.85], [3.77, 15.03, 8.21], [3.5, 10.75, 8.13], [0.67, 12.73, 9.43], [2.0, 13.72, 9.58], [3.63, 10.84, 9.81], [4.91, 13.31, 10.24], [0.85, 11.35, 10.24], [3.53, 14.85, 10.53], [4.61, 11.57, 11.6], [3.19, 13.08, 11.95], [1.74, 15.03, 11.95], [4.49, 15.56, 12.22], [0.57, 12.66, 12.71], [1.87, 13.62, 12.73], [4.63, 15.66, 13.83], [4.32, 11.35, 13.85], [2.01, 13.72, 14.34], [1.71, 10.93, 14.62], [4.77, 14.25, 14.62], [0.26, 12.43, 14.93], [3.02, 14.47, 16.03], [-0.05, 10.69, 16.34], [4.02, 12.64, 16.34], [1.27, 13.17, 16.63], [4.47, 15.54, 17.12], [4.16, 11.24, 17.14], [1.41, 13.27, 18.24], [2.71, 14.24, 18.26], [4.3, 11.34, 18.75], [0.1, 13.82, 19.04], [1.55, 11.87, 19.04], [4.16, 15.31, 19.34], [-0.21, 12.08, 20.44], [3.85, 13.58, 20.75], [2.41, 15.53, 20.75], [3.55, 10.79, 21.04], [1.25, 13.16, 21.53], [2.55, 14.12, 21.55], [3.69, 10.89, 22.65], [5.0, 11.85, 22.67], [2.67, 14.21, 23.16], [2.38, 11.43, 23.43], [-0.08, 14.74, 23.42], [0.93, 12.93, 23.76], [3.65, 14.94, 24.83], [0.66, 11.2, 25.16], [4.68, 13.13, 25.16], [1.89, 13.69, 25.5], [3.58, 10.71, 25.82], [4.87, 11.73, 25.95], [2.01, 13.79, 27.15], [3.36, 14.76, 27.08], [4.95, 11.75, 27.55], [0.74, 14.4, 27.91], [2.31, 12.37, 27.85], [3.26, 10.69, 27.91], [1.89, 2.61, 52.41], [0.79, 0.59, 53.09], [5.16, 0.64, 50.9], [3.67, 2.59, 50.78], [2.29, 2.63, 48.76], [0.97, 0.62, 48.8], [5.14, 0.65, 46.76], [3.67, 2.6, 46.76], [2.3, 2.63, 44.74], [0.99, 0.62, 44.74], [5.14, 0.65, 42.72], [3.67, 2.6, 42.72], [2.3, 2.63, 40.69], [0.99, 0.62, 40.69], [5.14, 0.65, 38.67], [3.67, 2.6, 38.67], [2.3, 2.63, 36.65], [0.99, 0.62, 36.65], [5.13, 0.65, 34.68], [3.68, 2.61, 34.67], [2.33, 2.68, 32.66], [1.06, 0.63, 32.71], [4.75, 0.71, 31.2], [3.36, 2.5, 30.47], [1.72, 6.56, 52.41], [0.62, 4.54, 53.09], [4.99, 4.6, 50.9], [3.5, 6.54, 50.78], [2.12, 6.59, 48.76], [0.8, 4.57, 48.8], [4.98, 4.61, 46.76], [3.5, 6.55, 46.76], [2.14, 6.58, 44.74], [0.83, 4.57, 44.74], [4.98, 4.61, 42.72], [3.5, 6.55, 42.72], [2.14, 6.58, 40.69], [0.83, 4.57, 40.69], [4.98, 4.61, 38.67], [3.5, 6.55, 38.67], [2.14, 6.58, 36.65], [0.83, 4.57, 36.65], [4.95, 4.65, 34.66], [3.45, 6.57, 34.6], [2.14, 6.64, 32.51], [0.82, 4.6, 32.66], [4.55, 4.47, 31.06], [3.26, 6.37, 30.36], [1.55, 10.52, 52.41], [0.45, 8.5, 53.09], [4.82, 8.55, 50.9], [3.33, 10.49, 50.78], [1.95, 10.54, 48.76], [0.63, 8.53, 48.8], [4.81, 8.56, 46.76], [3.33, 10.5, 46.76], [1.97, 10.54, 44.74], [0.66, 8.53, 44.74], [4.81, 8.56, 42.72], [3.33, 10.5, 42.72], [1.97, 10.54, 40.69], [0.66, 8.53, 40.69], [4.81, 8.56, 38.67], [3.33, 10.5, 38.67], [1.97, 10.54, 36.65], [0.66, 8.53, 36.65], [4.84, 8.54, 34.54], [3.32, 10.48, 34.6], [1.89, 10.43, 32.61], [0.53, 8.46, 32.35], [4.55, 8.46, 30.15], [3.22, 10.48, 30.61], [1.38, 14.47, 52.41], [0.28, 12.45, 53.09], [4.66, 12.5, 50.9], [3.16, 14.45, 50.78], [1.78, 14.49, 48.76], [0.46, 12.48, 48.8], [4.64, 12.51, 46.76], [3.16, 14.46, 46.76], [1.8, 14.49, 44.74], [0.49, 12.48, 44.74], [4.64, 12.51, 42.72], [3.16, 14.46, 42.72], [1.8, 14.49, 40.69], [0.49, 12.48, 40.69], [4.64, 12.51, 38.67], [3.16, 14.46, 38.67], [1.8, 14.49, 36.65], [0.49, 12.48, 36.65], [4.64, 12.51, 34.63], [3.16, 14.45, 34.62], [1.89, 14.52, 32.52], [0.57, 12.49, 32.62], [4.38, 12.56, 30.94], [3.1, 14.5, 30.31]], "largest_force_eV_per_A": 0.028}, "run_times": ["structure search with the learned potential PET-MAD and D3 (276 atoms): 730 s on 16 vCPUs (Intel Xeon).", "r²SCAN+rVV10 potentials and edges of a bulk crystal in our DFT code, 2 runs (2 to 12 atoms): 7 to 9 s each on 16 vCPUs (AMD EPYC, Intel Xeon).", "HSE06 band edges of a bulk crystal in our DFT code, 2 runs (2 to 12 atoms): 11 to 29 s each on 16 vCPUs (Intel Xeon).", "r²SCAN+rVV10 relaxation of a slab in our DFT code (276 atoms): 517 s on 60 vCPUs (AMD EPYC).", "r²SCAN+rVV10 single point of a slab in our DFT code (276 atoms): 293 s on 60 vCPUs (AMD EPYC).", "r²SCAN+rVV10 relaxation of a slab in our DFT code, 2 runs (96 to 180 atoms): 159 to 1,049 s each on 16 vCPUs (AMD EPYC, Intel Xeon).", "r²SCAN+rVV10 single point of a slab in our DFT code, 2 runs (96 to 180 atoms): 78 to 124 s each on 16 vCPUs (AMD EPYC)."]}